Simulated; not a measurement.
{"subject": "Diffusion of Cu's own atoms along the Σ5 (001) twist boundary of Cu (fcc)", "series": ["Solutes and the host's own atoms diffusing along the Σ5 (001) twist boundary of Cu (fcc), in which the moving element changes", "Diffusion of the host's own atoms along grain boundaries of Cu (fcc), in which the boundary changes", "Diffusion of the host's own atoms along the Σ5 (001) twist boundary of metals, in which the host changes"], "method": "Plane-wave PAW r²SCAN, at a cutoff of 450 eV, with no spin–orbit coupling, zero-point energy, tunnelling or entropy. The periodic cell has 150 sites and one defect, 8.0 Å from its images. Its size is fixed, as are the atoms at its second boundary, 14.6 Å away on one side and 12.8 Å on the other side. The perfect crystal's cell has 108 sites, and meshes that are about as dense. A learned potential proposed the defect's forms and the hops between them, some of several atoms at once, within about 4.5 Å of the boundary. An optimiser of ours then relaxed on r²SCAN's forces the forms that might be lowest, and the forms and saddles of the lowest routes, aiming at 0.03 eV/Å, on 6 k-points and with a Gaussian smearing of 0.25 eV. Those runs had no spin. Each relaxed hop was traced from end to end, in steps that move no atom by more than about 1 Å, so a short one may have no points but its ends and its top. No frequencies were calculated. Each energy is a single point on 33 k-points, with a search for lower electronic states, extrapolated from a smearing of 0.15 eV. There the program solves a few k-points and interpolates to the rest, and the search's trials take a coarser mesh. The other methods are such single points on r²SCAN's deciding structures, on 33 k-points, scaled to their own volume of Cu: PBEsol (360 eV, lengths × 0.9964) and RPBE (360 eV, lengths × 1.0269). Lengths, charges and moments are r²SCAN's. A route is a chain of hops that carries the defect on without end, at least partly along the named direction, and its migration barrier is its highest point over that defect's lowest form. An activation energy adds the cost of forming that defect, with the host's atoms taken from or given to the perfect crystal.", "known_errors": "In random cases without a gap, a second search, twice as hard and on another potential, changed the easiest direction's value by 0.03 eV on average (2% of the mean value), and by over 0.1 eV in 4 of 32, and the other direction's by 0.02 eV on average (1% of the mean value), and by over 0.1 eV in 3 of 32. In tests, mostly of metals' grain boundaries, a new search in a cell of about twice the area changed the easiest direction's value by 0.15 eV on average (8% of the mean value), and by over 0.1 eV in 7 of 12, and the other direction's by 0.13 eV on average (6% of the mean value), and by over 0.1 eV in 3 of 11. One ordered boundary or interface at 0 K isn't a real one, which is more disordered and has many routes.", "lab_check": "This sort missed its lab check, of activation energies in metals. Differences between guests in one metal were off by 0.41 eV, or 148% of their measured size. Differences between metals' self-diffusion were off by 0.50 eV, or 54% of their measured size. Most guests' measurements are of the triple product, which includes segregation, and were compared with the route's top over the guest in the perfect crystal. The median of three of our higher-energy boundaries stood for a polycrystal. Each was taken in its easiest direction, though a real polycrystal needs the harder ones too.", "clean_boundary": {"method": "r²SCAN", "crystal": "fcc", "sigma": 5, "disorientation_deg": 36.87, "energy_J_m2": 0.824, "excess_volume_A": 0.3, "work_of_separation_J_m2": 2.66, "roomiest_hole_radius_A": 1.87, "roomiest_hole_radius_in_the_bulk_A": 1.79, "repeat_in_coincidence_cells": 1, "found_by": "A search of 11,328 trials on interatomic potentials, ranked by the learned PET-MAD, varied the grains' slide, the boundary's number of atoms and its repeat, at the crystal's composition. r²SCAN relaxed the lowest candidates, and this is the lowest of those that ended soundly, or the simplest that ties with it. Another form lies within 3% of its energy."}, "in_the_perfect_crystal": [{"defect": "the Cu vacancy", "searched": {"PET-MAD": {"starts": 5, "forms": 1, "paths": 1}, "r²SCAN": {"forms": 1, "paths": 1}}, "forms": [{"form": "A", "emptiest_Cu_site_before_it_was_emptied": {"neighbours_A": {"Cu": [2.53, 2.53, 2.53, 2.53, 2.53, 2.53, 2.53, 2.53, 2.53, 2.53, 2.53, 2.53]}, "next_atom_beyond_those_A": 3.58, "Voronoi_volume_A3": 11.4}, "nearest_atom_to_that_site_now_A": 2.5, "over_the_lowest_form_eV": {"r²SCAN": 0.0}}], "formation_energy_eV": {"r²SCAN": 1.16, "PBEsol": 1.26, "RPBE": 1.01}, "main_hops": [{"hop": 1, "between_forms": ["A", "A"], "atoms_that_move_A": [["Cu", 2.47]], "Cu_at_the_top": {"neighbours_A": {"Cu": [2.34, 2.34, 2.34, 2.34, 2.71, 2.72, 2.72, 2.72]}, "next_atom_beyond_those_A": 3.31, "Voronoi_volume_A3": 14.4, "Bader_charge_e": 0.08}, "top_over_its_two_ends_eV": {"r²SCAN": [0.8, 0.8]}, "top_over_the_lowest_form_eV": {"r²SCAN": 0.8}}], "lowest_route_in_any_direction": {"hops_in_a_repeat": 1, "repeat_A": 2.53, "highest_hop": 1, "migration_barrier_eV": {"r²SCAN": 0.8, "PBEsol": 0.81, "RPBE": 0.69}}}, {"defect": "the Cu interstitial", "searched": {"PET-MAD": {"starts": 36, "forms": 2, "paths": 381}, "r²SCAN": {"forms": 1, "paths": 1, "further_tops_looked_at": 4}}, "forms": [{"form": "A", "Cu_atom_farthest_off_a_site": {"neighbours_A": {"Cu": [2.1, 2.23, 2.23, 2.23, 2.23, 2.5, 2.64, 2.64, 2.64, 2.64]}, "next_atom_beyond_those_A": 3.61, "Voronoi_volume_A3": 10.1, "from_the_nearest_Cu_site_A": 1.05, "Bader_charge_e": -0.12}, "host_atoms_well_off_their_sites": 2, "over_the_lowest_form_eV": {"r²SCAN": 0.0}}], "formation_energy_eV": {"r²SCAN": 3.5, "PBEsol": 3.62, "RPBE": 3.05}, "main_hops": [{"hop": 1, "between_forms": ["A", "A"], "atoms_that_move_A": [["Cu", 1.7], ["Cu", 1.7], ["Cu", 1.02], ["Cu", 1.01]], "Cu_at_the_top": {"neighbours_A": {"Cu": [2.13, 2.14, 2.21, 2.21, 2.32, 2.32, 2.59, 2.59]}, "next_atom_beyond_those_A": 3.11, "Voronoi_volume_A3": 10.1, "Bader_charge_e": -0.12}, "top_over_its_two_ends_eV": {"r²SCAN": [0.13, 0.13]}, "top_over_the_lowest_form_eV": {"r²SCAN": 0.13}}], "lowest_route_in_any_direction": {"hops_in_a_repeat": 2, "repeat_A": 7.15, "highest_hop": 1, "migration_barrier_eV": {"r²SCAN": 0.13, "PBEsol": 0.14, "RPBE": 0.12}}}], "at_the_boundary": [{"defect": "the Cu vacancy", "searched": {"PET-MAD": {"starts": 52, "forms": 20, "paths": 40}, "r²SCAN": {"forms": 8, "paths": 7, "further_tops_looked_at": 13}}, "forms": [{"form": "A", "emptiest_Cu_site_before_it_was_emptied": {"height_A": 1.08, "neighbours_A": {"Cu": [2.35, 2.47, 2.47, 2.47, 2.5, 2.51, 2.52, 2.53, 2.6, 2.61]}, "next_atom_beyond_those_A": 3.19, "Voronoi_volume_A3": 12.2}, "nearest_atom_to_that_site_now_A": 1.43, "host_atoms_well_off_their_sites": 1, "over_the_lowest_form_eV": {"r²SCAN": 0.0}}, {"form": "B", "emptiest_Cu_site_before_it_was_emptied": {"height_A": 1.08, "neighbours_A": {"Cu": [2.35, 2.47, 2.47, 2.47, 2.5, 2.51, 2.52, 2.53, 2.61, 2.61]}, "next_atom_beyond_those_A": 3.19, "Voronoi_volume_A3": 12.2}, "nearest_atom_to_that_site_now_A": 1.41, "host_atoms_well_off_their_sites": 1, "over_the_lowest_form_eV": {"r²SCAN": 0.01}}, {"form": "C", "emptiest_Cu_site_before_it_was_emptied": {"height_A": 1.08, "neighbours_A": {"Cu": [2.35, 2.47, 2.47, 2.47, 2.51, 2.51, 2.52, 2.53, 2.6, 2.61]}, "next_atom_beyond_those_A": 3.19, "Voronoi_volume_A3": 12.2}, "nearest_atom_to_that_site_now_A": 1.41, "host_atoms_well_off_their_sites": 1, "over_the_lowest_form_eV": {"r²SCAN": 0.01}}, {"form": "D", "emptiest_Cu_site_before_it_was_emptied": {"height_A": 1.08, "neighbours_A": {"Cu": [2.35, 2.47, 2.47, 2.47, 2.51, 2.51, 2.52, 2.54, 2.61, 2.62]}, "next_atom_beyond_those_A": 3.17, "Voronoi_volume_A3": 12.2}, "nearest_atom_to_that_site_now_A": 1.46, "host_atoms_well_off_their_sites": 1, "over_the_lowest_form_eV": {"r²SCAN": 0.02}}, {"form": "E", "emptiest_Cu_site_before_it_was_emptied": {"height_A": 1.08, "neighbours_A": {"Cu": [2.35, 2.47, 2.47, 2.47, 2.51, 2.51, 2.52, 2.54, 2.61, 2.61]}, "next_atom_beyond_those_A": 3.16, "Voronoi_volume_A3": 12.2}, "nearest_atom_to_that_site_now_A": 1.43, "host_atoms_well_off_their_sites": 1, "over_the_lowest_form_eV": {"r²SCAN": 0.02}}, {"form": "F", "emptiest_Cu_site_before_it_was_emptied": {"height_A": 1.08, "neighbours_A": {"Cu": [2.35, 2.47, 2.47, 2.47, 2.51, 2.51, 2.52, 2.54, 2.61, 2.61]}, "next_atom_beyond_those_A": 3.16, "Voronoi_volume_A3": 12.2}, "nearest_atom_to_that_site_now_A": 1.43, "host_atoms_well_off_their_sites": 1, "over_the_lowest_form_eV": {"r²SCAN": 0.03}}, {"form": "G", "emptiest_Cu_site_before_it_was_emptied": {"height_A": 1.07, "neighbours_A": {"Cu": [2.35, 2.47, 2.47, 2.47, 2.51, 2.51, 2.52, 2.54, 2.6, 2.61]}, "next_atom_beyond_those_A": 3.17, "Voronoi_volume_A3": 12.2}, "nearest_atom_to_that_site_now_A": 1.4, "host_atoms_well_off_their_sites": 1, "over_the_lowest_form_eV": {"r²SCAN": 0.04}}], "formation_energy_eV": {"r²SCAN": 0.6, "PBEsol": 0.67, "RPBE": 0.5}, "main_hops": [{"hop": 1, "between_forms": ["A", "D"], "atoms_that_move_A": [["Cu", 1.13]], "Cu_at_the_top": {"height_A": 0.91, "neighbours_A": {"Cu": [2.39, 2.39, 2.43, 2.44, 2.56, 2.62, 2.65, 2.84, 2.85, 2.89, 3.02, 3.03, 3.05]}, "next_atom_beyond_those_A": 3.71, "Voronoi_volume_A3": 13.3, "Bader_charge_e": 0.04}, "top_over_its_two_ends_eV": {"r²SCAN": [0.07, 0.05]}, "top_over_the_lowest_form_eV": {"r²SCAN": 0.07}}, {"hop": 2, "between_forms": ["B", "E"], "atoms_that_move_A": [["Cu", 1.14]], "Cu_at_the_top": {"height_A": 0.94, "neighbours_A": {"Cu": [2.38, 2.39, 2.43, 2.44, 2.56, 2.62, 2.65, 2.86, 2.87, 2.87, 3.01, 3.02, 3.07]}, "next_atom_beyond_those_A": 3.72, "Voronoi_volume_A3": 13.3, "Bader_charge_e": 0.03}, "top_over_its_two_ends_eV": {"r²SCAN": [0.07, 0.05]}, "top_over_the_lowest_form_eV": {"r²SCAN": 0.07}}, {"hop": 3, "between_forms": ["E", "G"], "atoms_that_move_A": [["Cu", 1.17]], "Cu_at_the_top": {"height_A": 0.94, "neighbours_A": {"Cu": [2.38, 2.39, 2.43, 2.44, 2.56, 2.62, 2.64, 2.87, 2.87, 2.87, 3.01, 3.01, 3.09]}, "next_atom_beyond_those_A": 3.72, "Voronoi_volume_A3": 13.3, "Bader_charge_e": 0.04}, "top_over_its_two_ends_eV": {"r²SCAN": [0.07, 0.06]}, "top_over_the_lowest_form_eV": {"r²SCAN": 0.09}}, {"hop": 4, "between_forms": ["A", "E"], "atoms_that_move_A": [["Cu", 1.88], ["Cu", 1.04], ["Cu", 1.01]], "Cu_at_the_top": {"height_A": 0.02, "neighbours_A": {"Cu": [2.52, 2.52, 2.53, 2.54, 2.59, 2.6, 2.66, 2.68]}, "next_atom_beyond_those_A": 3.11, "Voronoi_volume_A3": 14.5, "Bader_charge_e": 0.08}, "top_over_its_two_ends_eV": {"r²SCAN": [0.2, 0.18]}, "top_over_the_lowest_form_eV": {"r²SCAN": 0.2}}, {"hop": 5, "between_forms": ["E", "C"], "atoms_that_move_A": [["Cu", 1.87], ["Cu", 1.26], ["Cu", 1.15]], "Cu_at_the_top": {"height_A": 0.01, "neighbours_A": {"Cu": [2.52, 2.52, 2.53, 2.54, 2.59, 2.6, 2.66, 2.68]}, "next_atom_beyond_those_A": 3.11, "Voronoi_volume_A3": 14.5, "Bader_charge_e": 0.08}, "top_over_its_two_ends_eV": {"r²SCAN": [0.18, 0.19]}, "top_over_the_lowest_form_eV": {"r²SCAN": 0.2}}, {"hop": 6, "between_forms": ["B", "D"], "atoms_that_move_A": [["Cu", 1.88], ["Cu", 1.05], ["Cu", 0.99]], "Cu_at_the_top": {"height_A": 0.01, "neighbours_A": {"Cu": [2.52, 2.53, 2.53, 2.53, 2.59, 2.6, 2.66, 2.68]}, "next_atom_beyond_those_A": 3.11, "Voronoi_volume_A3": 14.5, "Bader_charge_e": 0.08}, "top_over_its_two_ends_eV": {"r²SCAN": [0.19, 0.19]}, "top_over_the_lowest_form_eV": {"r²SCAN": 0.2}}, {"hop": 7, "between_forms": ["C", "G"], "atoms_that_move_A": [["Cu", 1.89], ["Cu", 1.06], ["Cu", 1.03]], "Cu_at_the_top": {"height_A": 0.01, "neighbours_A": {"Cu": [2.52, 2.52, 2.53, 2.54, 2.59, 2.6, 2.66, 2.68]}, "next_atom_beyond_those_A": 3.11, "Voronoi_volume_A3": 14.5, "Bader_charge_e": 0.09}, "top_over_its_two_ends_eV": {"r²SCAN": [0.21, 0.19]}, "top_over_the_lowest_form_eV": {"r²SCAN": 0.22}}], "lowest_route_along_[310]": {"hops_in_a_repeat": 4, "repeat_A": {"[310]": 5.65, "[-130]": 0.0}, "highest_hop": 6, "migration_barrier_eV": {"r²SCAN": 0.2, "PBEsol": 0.17, "RPBE": 0.17}}, "lowest_route_along_[-130]": {"hops_in_a_repeat": 3, "repeat_A": {"[310]": 0.0, "[-130]": 5.65}, "highest_hop": 7, "migration_barrier_eV": {"r²SCAN": 0.22, "PBEsol": 0.19, "RPBE": 0.19}}}, {"defect": "the Cu interstitial", "searched": {"PET-MAD": {"starts": 198, "forms": 25, "paths": 767}, "r²SCAN": {"forms": 10, "paths": 3, "further_tops_looked_at": 25}}, "forms": [{"form": "A", "Cu_atom_farthest_off_a_site": {"height_A": 0.88, "neighbours_A": {"Cu": [2.28, 2.32, 2.32, 2.4, 2.4, 2.5, 2.5, 2.6, 2.6]}, "next_atom_beyond_those_A": 3.03, "Voronoi_volume_A3": 11.5, "from_the_nearest_Cu_site_A": 1.14, "Bader_charge_e": -0.01}, "host_atoms_well_off_their_sites": 6, "over_the_lowest_form_eV": {"r²SCAN": 0.0}}, {"form": "B", "Cu_atom_farthest_off_a_site": {"height_A": 0.88, "neighbours_A": {"Cu": [2.28, 2.32, 2.32, 2.4, 2.4, 2.49, 2.5, 2.6, 2.6]}, "next_atom_beyond_those_A": 3.05, "Voronoi_volume_A3": 11.5, "from_the_nearest_Cu_site_A": 1.15, "Bader_charge_e": -0.01}, "host_atoms_well_off_their_sites": 6, "over_the_lowest_form_eV": {"r²SCAN": 0.01}}, {"form": "C", "Cu_atom_farthest_off_a_site": {"height_A": 0.9, "neighbours_A": {"Cu": [2.28, 2.32, 2.32, 2.4, 2.4, 2.5, 2.5, 2.6, 2.6]}, "next_atom_beyond_those_A": 3.05, "Voronoi_volume_A3": 11.5, "from_the_nearest_Cu_site_A": 1.14, "Bader_charge_e": -0.01}, "host_atoms_well_off_their_sites": 6, "over_the_lowest_form_eV": {"r²SCAN": 0.01}}, {"form": "D", "Cu_atom_farthest_off_a_site": {"height_A": 0.54, "neighbours_A": {"Cu": [2.25, 2.35, 2.35, 2.36, 2.36, 2.38, 2.6, 2.6, 2.67]}, "next_atom_beyond_those_A": 3.03, "Voronoi_volume_A3": 11.4, "from_the_nearest_Cu_site_A": 1.63, "Bader_charge_e": -0.05}, "host_atoms_well_off_their_sites": 6, "over_the_lowest_form_eV": {"r²SCAN": 0.08}}, {"form": "E", "Cu_atom_farthest_off_a_site": {"height_A": 0.55, "neighbours_A": {"Cu": [2.25, 2.35, 2.35, 2.36, 2.36, 2.38, 2.6, 2.61, 2.68]}, "next_atom_beyond_those_A": 3.02, "Voronoi_volume_A3": 11.4, "from_the_nearest_Cu_site_A": 1.62, "Bader_charge_e": -0.05}, "host_atoms_well_off_their_sites": 6, "over_the_lowest_form_eV": {"r²SCAN": 0.1}}, {"form": "F", "Cu_atom_farthest_off_a_site": {"height_A": 0.6, "neighbours_A": {"Cu": [2.25, 2.27, 2.34, 2.37, 2.4, 2.43, 2.47, 2.51, 2.71]}, "next_atom_beyond_those_A": 2.86, "Voronoi_volume_A3": 11.2, "from_the_nearest_Cu_site_A": 1.35, "Bader_charge_e": -0.08}, "host_atoms_well_off_their_sites": 2, "over_the_lowest_form_eV": {"r²SCAN": 0.11}}], "formation_energy_eV": {"r²SCAN": 0.67, "PBEsol": 0.71, "RPBE": 0.58}, "main_hops": [{"hop": 1, "between_forms": ["D", "E"], "atoms_that_move_A": [["Cu", 1.2]], "Cu_at_the_top": {"height_A": 0.8, "neighbours_A": {"Cu": [2.26, 2.29, 2.32, 2.33, 2.34, 2.53, 2.68, 2.72, 2.8, 2.85]}, "next_atom_beyond_those_A": 3.16, "Voronoi_volume_A3": 11.7, "Bader_charge_e": -0.03}, "top_over_its_two_ends_eV": {"r²SCAN": [0.08, 0.06]}, "top_over_the_lowest_form_eV": {"r²SCAN": 0.16}}, {"hop": 2, "between_forms": ["D", "B"], "atoms_that_move_A": [["Cu", 1.66], ["Cu", 1.64], ["Cu", 1.32]], "Cu_at_the_top": {"height_A": 0.68, "neighbours_A": {"Cu": [2.29, 2.29, 2.3, 2.32, 2.41, 2.42, 2.45, 2.59]}, "next_atom_beyond_those_A": 2.94, "Voronoi_volume_A3": 11.3, "Bader_charge_e": -0.04}, "top_over_its_two_ends_eV": {"r²SCAN": [0.1, 0.18]}, "top_over_the_lowest_form_eV": {"r²SCAN": 0.18}}, {"hop": 3, "between_forms": ["E", "B"], "atoms_that_move_A": [["Cu", 1.14], ["Cu", 0.88]], "Cu_at_the_top": {"height_A": 0.7, "neighbours_A": {"Cu": [2.28, 2.3, 2.3, 2.32, 2.42, 2.43, 2.47, 2.59]}, "next_atom_beyond_those_A": 2.97, "Voronoi_volume_A3": 11.4, "Bader_charge_e": -0.04}, "top_over_its_two_ends_eV": {"r²SCAN": [0.09, 0.19]}, "top_over_the_lowest_form_eV": {"r²SCAN": 0.19}}], "lowest_route_along_[310]": {"hops_in_a_repeat": 3, "repeat_A": {"[310]": 5.65, "[-130]": 5.65}, "highest_hop": 3, "migration_barrier_eV": {"r²SCAN": 0.19, "PBEsol": 0.2, "RPBE": 0.17}}, "lowest_route_along_[-130]": {"hops_in_a_repeat": 3, "repeat_A": {"[310]": 5.65, "[-130]": 5.65}, "highest_hop": 3, "migration_barrier_eV": {"r²SCAN": 0.19, "PBEsol": 0.2, "RPBE": 0.17}}}], "result": {"in the perfect crystal": {"carried_in_r²SCAN_by": "the Cu vacancy", "activation_energy_eV": {"r²SCAN": 1.96, "PBEsol": 2.07, "RPBE": 1.69}}, "along [310]": {"carried_in_r²SCAN_by": "the Cu vacancy", "activation_energy_eV": {"r²SCAN": 0.81, "PBEsol": 0.85, "RPBE": 0.68}}, "along [-130]": {"carried_in_r²SCAN_by": "the Cu vacancy", "activation_energy_eV": {"r²SCAN": 0.83, "PBEsol": 0.87, "RPBE": 0.7}}, "easiest_direction_less_the_perfect_crystal_eV": {"r²SCAN": -1.15, "PBEsol": -1.22, "RPBE": -1.01}, "agreement": "The methods agree on the sign. In r²SCAN, PBEsol and RPBE the activation energy is lower along the boundary. They span 0.21 eV, or 17% of the largest.", "log10_rates": {"about": "The common logarithm of (kT/h) exp(−E/kT), per second, with that activation energy as E. The prefactor is assumed, and entropies and correlation are left out, so it may be off by a few powers of ten.", "at_100_C": {"easiest direction": {"r²SCAN": 2.0, "PBEsol": 1.4, "RPBE": 3.7, "spread": 2.3}, "perfect crystal": {"r²SCAN": -13.6, "PBEsol": -15.1, "RPBE": -9.9, "spread": 5.2}}, "at_400_C": {"easiest direction": {"r²SCAN": 7.1, "PBEsol": 6.8, "RPBE": 8.1, "spread": 1.3}, "perfect crystal": {"r²SCAN": -1.5, "PBEsol": -2.4, "RPBE": 0.5, "spread": 2.9}}}}, "structures": {"of": "the Cu vacancy, at the boundary, relaxed in r²SCAN", "cell_A": [[5.6536, 5.6536, 0.0], [-5.6536, 5.6536, 0.0], [-2.8221, -0.5261, 27.4167]], "boundary_at_z_A": 13.71, "symbols": "Cu Cu Cu Cu Cu Cu Cu Cu Cu Cu Cu Cu Cu Cu Cu Cu Cu Cu Cu Cu Cu Cu Cu Cu Cu Cu Cu Cu Cu Cu Cu Cu Cu Cu Cu Cu Cu Cu Cu Cu Cu Cu Cu Cu Cu Cu Cu Cu Cu Cu Cu Cu Cu Cu Cu Cu Cu Cu Cu Cu Cu Cu Cu Cu Cu Cu Cu Cu Cu Cu Cu Cu Cu Cu Cu Cu Cu Cu Cu Cu Cu Cu Cu Cu Cu Cu Cu Cu Cu Cu Cu Cu Cu Cu Cu Cu Cu Cu Cu Cu Cu Cu Cu Cu Cu Cu Cu Cu Cu Cu Cu Cu Cu Cu Cu Cu Cu Cu Cu Cu Cu Cu Cu Cu Cu Cu Cu Cu Cu Cu Cu Cu Cu Cu Cu Cu Cu Cu Cu Cu Cu Cu Cu Cu Cu Cu Cu Cu Cu", "lowest_form_A": [[1.96, 0.35, 0.18], [5.44, 4.82, 0.18], [0.78, 2.52, 0.18], [4.26, 1.34, 0.19], [-1.39, 2.63, 25.44], [-0.22, 4.8, 25.44], [0.78, 1.45, 25.44], [1.96, 3.62, 25.45], [-2.54, 0.31, 25.66], [0.28, 3.14, 27.38], [1.96, 6.0, 0.18], [5.44, 10.48, 0.18], [0.78, 8.18, 0.18], [4.26, 7.0, 0.19], [-1.39, 8.29, 25.44], [-0.22, 10.46, 25.44], [0.78, 7.11, 25.44], [1.96, 9.28, 25.45], [-2.54, 5.96, 25.66], [0.28, 8.8, 27.38], [1.43, 4.2, 1.93], [2.55, 1.97, 1.93], [3.66, 5.32, 1.92], [4.78, 3.09, 1.93], [0.28, 0.82, 1.99], [-0.29, 4.74, 3.74], [4.23, 1.36, 3.74], [0.84, 2.5, 3.74], [1.98, 0.23, 3.74], [3.1, 3.62, 3.75], [0.27, 0.77, 5.53], [2.54, 1.9, 5.54], [4.8, 3.03, 5.54], [1.4, 4.16, 5.54], [3.67, 5.29, 5.54], [4.24, 1.31, 7.33], [1.96, 0.18, 7.33], [0.84, 2.44, 7.33], [3.1, 3.57, 7.34], [-0.3, 4.7, 7.34], [2.55, 1.84, 9.13], [3.64, 5.24, 9.13], [1.41, 4.11, 9.12], [-0.87, 2.97, 9.11], [0.26, 0.72, 9.13], [-0.3, 4.61, 10.88], [3.08, 3.49, 10.94], [0.84, 2.38, 10.87], [1.99, 0.18, 10.98], [4.22, 1.21, 11.01], [0.32, 3.42, 12.96], [0.15, 0.8, 12.67], [3.62, 5.1, 12.72], [2.5, 1.97, 12.84], [-0.27, 5.0, 14.76], [0.91, 1.62, 14.76], [2.05, 3.9, 14.62], [3.1, 0.44, 14.76], [-1.37, 2.69, 14.6], [1.41, -0.16, 16.5], [0.3, 3.27, 16.5], [-0.82, 0.99, 16.47], [3.68, 4.4, 16.5], [2.53, 2.12, 16.56], [3.11, 0.4, 18.31], [0.85, 1.53, 18.31], [1.99, 3.8, 18.31], [-1.39, 2.66, 18.31], [-0.26, 4.92, 18.31], [2.55, 2.07, 20.1], [-1.97, 4.33, 20.1], [1.42, -0.19, 20.1], [-0.84, 0.94, 20.11], [0.29, 3.2, 20.11], [3.12, 0.35, 21.88], [1.99, 3.75, 21.9], [0.86, 1.48, 21.9], [-1.42, 2.62, 21.9], [-0.28, 4.88, 21.9], [0.29, 3.16, 23.64], [-0.87, 0.88, 23.7], [-1.99, 4.31, 23.71], [1.44, -0.23, 23.7], [2.56, 2.0, 23.7], [1.44, 9.86, 1.93], [2.55, 7.63, 1.93], [3.66, 10.97, 1.92], [4.78, 8.74, 1.93], [0.28, 6.47, 1.99], [-0.29, 10.4, 3.74], [4.23, 7.01, 3.74], [0.84, 8.15, 3.74], [1.98, 5.88, 3.74], [3.1, 9.28, 3.75], [0.27, 6.42, 5.53], [2.53, 7.56, 5.54], [4.8, 8.68, 5.54], [1.4, 9.82, 5.54], [3.67, 10.94, 5.54], [4.23, 6.96, 7.32], [1.96, 5.83, 7.33], [0.83, 8.09, 7.34], [3.09, 9.23, 7.34], [-0.3, 10.35, 7.34], [2.52, 7.5, 9.12], [3.66, 10.91, 9.13], [1.39, 9.78, 9.15], [-0.86, 8.62, 9.16], [0.27, 6.37, 9.15], [-0.34, 10.35, 10.9], [3.08, 9.18, 10.9], [0.87, 8.02, 10.93], [1.98, 5.76, 10.96], [4.17, 6.96, 10.95], [1.32, 9.85, 12.62], [-0.76, 8.58, 12.65], [0.29, 6.17, 12.68], [3.77, 10.44, 12.84], [2.53, 7.58, 12.82], [-0.26, 10.53, 14.58], [0.83, 7.32, 14.71], [2.1, 9.45, 14.78], [3.1, 6.16, 14.78], [-1.5, 8.3, 14.82], [1.42, 5.52, 16.5], [0.29, 8.92, 16.51], [-0.83, 6.64, 16.54], [3.71, 10.02, 16.54], [2.57, 7.78, 16.54], [3.13, 6.06, 18.3], [0.86, 7.19, 18.31], [1.99, 9.45, 18.31], [-1.4, 8.33, 18.31], [-0.28, 10.58, 18.3], [2.55, 7.73, 20.1], [-1.97, 9.99, 20.1], [1.42, 5.47, 20.1], [-0.84, 6.6, 20.1], [0.29, 8.86, 20.11], [3.12, 6.01, 21.89], [1.99, 9.4, 21.9], [0.85, 7.13, 21.89], [-1.42, 8.27, 21.9], [-0.28, 10.54, 21.9], [0.29, 8.81, 23.64], [-0.87, 6.54, 23.7], [-1.99, 9.96, 23.71], [1.44, 5.43, 23.7], [2.56, 7.66, 23.7]], "top_of_the_easiest_route_A": [[1.96, 0.35, 0.18], [5.44, 4.82, 0.18], [0.78, 2.52, 0.18], [4.26, 1.34, 0.19], [-1.39, 2.63, 25.44], [-0.22, 4.8, 25.44], [0.78, 1.45, 25.44], [1.96, 3.62, 25.45], [-2.54, 0.31, 25.66], [0.28, 3.14, 27.38], [1.96, 6.0, 0.18], [5.44, 10.48, 0.18], [0.78, 8.18, 0.18], [4.26, 7.0, 0.19], [-1.39, 8.29, 25.44], [-0.22, 10.46, 25.44], [0.78, 7.11, 25.44], [1.96, 9.28, 25.45], [-2.54, 5.96, 25.66], [0.28, 8.8, 27.38], [1.42, 4.21, 1.93], [2.53, 1.98, 1.93], [3.64, 5.33, 1.92], [4.76, 3.1, 1.93], [0.26, 0.83, 1.99], [-0.33, 4.76, 3.74], [4.19, 1.37, 3.74], [0.81, 2.51, 3.74], [1.94, 0.24, 3.74], [3.07, 3.63, 3.75], [0.22, 0.79, 5.53], [2.48, 1.92, 5.54], [4.74, 3.05, 5.54], [1.35, 4.18, 5.54], [3.62, 5.31, 5.54], [4.16, 1.34, 7.34], [1.89, 0.21, 7.33], [0.77, 2.46, 7.33], [3.03, 3.6, 7.34], [-0.36, 4.73, 7.34], [2.44, 1.87, 9.14], [3.56, 5.28, 9.15], [1.31, 4.13, 9.14], [-0.95, 3.0, 9.13], [0.18, 0.76, 9.14], [-0.42, 4.68, 10.87], [2.95, 3.53, 10.95], [0.7, 2.4, 10.94], [1.9, 0.2, 10.98], [4.12, 1.29, 10.95], [1.03, 4.04, 12.7], [-1.07, 2.75, 13.7], [0.09, 0.74, 12.7], [3.49, 5.13, 12.73], [2.5, 1.9, 12.86], [-0.22, 4.92, 14.68], [0.93, 1.6, 14.76], [2.19, 3.85, 14.73], [3.14, 0.4, 14.8], [1.47, -0.22, 16.47], [0.36, 3.25, 16.48], [-0.73, 0.98, 16.51], [3.8, 4.39, 16.5], [2.6, 2.09, 16.56], [3.17, 0.37, 18.3], [0.92, 1.51, 18.3], [2.05, 3.78, 18.3], [-1.32, 2.64, 18.32], [-0.2, 4.89, 18.31], [2.6, 2.06, 20.09], [-1.92, 4.32, 20.1], [1.47, -0.21, 20.11], [-0.79, 0.92, 20.11], [0.34, 3.18, 20.12], [3.15, 0.34, 21.89], [2.03, 3.73, 21.9], [0.89, 1.46, 21.9], [-1.38, 2.6, 21.9], [-0.24, 4.87, 21.9], [0.3, 3.15, 23.64], [-0.85, 0.88, 23.7], [-1.97, 4.3, 23.7], [1.46, -0.24, 23.71], [2.57, 1.99, 23.7], [1.42, 9.86, 1.93], [2.53, 7.63, 1.93], [3.64, 10.98, 1.92], [4.76, 8.75, 1.93], [0.26, 6.48, 1.99], [-0.33, 10.41, 3.74], [4.19, 7.02, 3.74], [0.81, 8.17, 3.74], [1.94, 5.89, 3.74], [3.07, 9.29, 3.75], [0.22, 6.44, 5.53], [2.48, 7.57, 5.54], [4.74, 8.7, 5.54], [1.35, 9.84, 5.54], [3.61, 10.96, 5.54], [4.16, 6.98, 7.33], [1.9, 5.86, 7.34], [0.77, 8.12, 7.34], [3.03, 9.25, 7.34], [-0.37, 10.38, 7.35], [2.45, 7.53, 9.13], [3.57, 10.93, 9.12], [1.32, 9.81, 9.14], [-0.96, 8.67, 9.15], [0.19, 6.41, 9.13], [-0.41, 10.38, 10.89], [3.01, 9.2, 10.92], [0.76, 8.08, 10.91], [1.84, 5.8, 10.97], [4.08, 6.97, 10.98], [1.28, 9.84, 12.65], [-0.88, 8.69, 12.62], [0.1, 6.38, 12.69], [3.67, 10.64, 12.76], [2.4, 7.54, 12.77], [-0.22, 10.49, 14.6], [0.95, 7.24, 14.76], [2.36, 9.31, 14.69], [3.3, 6.31, 14.76], [-1.37, 8.21, 14.83], [1.52, 5.49, 16.48], [0.39, 8.87, 16.5], [-0.75, 6.57, 16.54], [3.78, 9.98, 16.54], [2.65, 7.76, 16.59], [3.19, 6.03, 18.31], [0.92, 7.15, 18.32], [2.05, 9.43, 18.32], [-1.34, 8.3, 18.3], [-0.2, 10.55, 18.31], [2.6, 7.71, 20.1], [-1.92, 9.97, 20.1], [1.47, 5.44, 20.1], [-0.8, 6.58, 20.1], [0.34, 8.84, 20.11], [3.15, 5.99, 21.89], [2.02, 9.39, 21.9], [0.89, 7.12, 21.9], [-1.38, 8.25, 21.89], [-0.24, 10.52, 21.9], [0.3, 8.8, 23.64], [-0.85, 6.53, 23.7], [-1.97, 9.96, 23.7], [1.46, 5.42, 23.71], [2.57, 7.65, 23.7]]}, "run_times": ["search for forms and paths on the learned potential PET-MAD, 2 runs (149 to 151 atoms): 698 to 4,944 s each on 16 vCPUs (AMD EPYC).", "r²SCAN relaxations of forms, paths and saddles in the DFT code, 30 runs (149 to 151 atoms): 63 to 486 s each on 16 vCPUs (AMD EPYC).", "search for forms and paths on the learned potential PET-MAD, 16 runs (107 to 151 atoms): 2 to 1,938 s each on 8 vCPUs (AMD EPYC, Intel Xeon).", "r²SCAN single point, with a search for lower electronic states, in the DFT code, 24 runs (107 to 151 atoms): 30 to 63 s each on one H200.", "r²SCAN single point, with a search for lower electronic states, in the DFT code, 4 runs (109 to 151 atoms): 38 to 53 s each on one H100.", "PBEsol stresses of the perfect crystal, for its lattice, in the DFT code (1 atoms): 4 s on 16 vCPUs (AMD EPYC).", "PBEsol single point, with a search for lower electronic states, in the DFT code, 5 runs (149 to 151 atoms): 24 to 29 s each on one H100.", "PBEsol single point, with a search for lower electronic states, in the DFT code, 6 runs (149 to 151 atoms): 22 to 27 s each on one H200.", "RPBE stresses of the perfect crystal, for its lattice, in the DFT code (1 atoms): 5 s on 16 vCPUs (AMD EPYC).", "RPBE single point, with a search for lower electronic states, in the DFT code, 9 runs (149 to 151 atoms): 23 to 41 s each on one H200.", "RPBE single point, with a search for lower electronic states, in the DFT code, 2 runs (149 atoms): 26 to 28 s each on one H100.", "r²SCAN relaxations of forms, paths and saddles in the DFT code, 5 runs (107 to 109 atoms): 63 to 643 s each on 8 vCPUs (AMD EPYC).", "PBEsol single point, with a search for lower electronic states, in the DFT code, 5 runs (107 to 109 atoms): 311 to 353 s each on 8 vCPUs (AMD EPYC).", "RPBE single point, with a search for lower electronic states, in the DFT code, 5 runs (107 to 109 atoms): 325 to 378 s each on 8 vCPUs (AMD EPYC).", "r²SCAN single point, with a search for lower electronic states, in the DFT code (108 atoms): 371 s on 16 vCPUs (AMD EPYC)."]}